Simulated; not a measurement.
{"formula": "CmBr2Cl", "space_group": "Pm", "property": "magnetic ground state among collinear orders", "method": {"name": "r²SCAN+rVV10", "program": "dft", "known_error": "On compounds of Ce, Yb and the actinides in our tests, it told rightly whether a magnet has a net moment or is an antiferromagnet in 29 of 41, and gave moments to 30 of 43 that have no magnetic order."}, "notes": ["The moments are spins alone, and a site's is that within a sphere whose radius is about 0.4 of its atom's shortest bond.", "A label such as Cm1 counts that element's sites, in the structure's order.", "The values with spin–orbit coupling rest on a further run, with no atom moved and the spins started along c. All the others leave it out.", "Nearly all the compounds of Cm from which the hull is built are copies of like elements' compounds, so a missing competing phase is likelier than usual.", "The gap of a halide in r²SCAN+rVV10 is typically 25 to 35% too narrow, by our tests.", "With spin–orbit coupling a gap in r²SCAN+rVV10 is usually too narrow, so it needn't be nearer the real one than the gap without."], "caution": "Some of these results are doubtful; see the notes after them.", "values": {"magnetic_order": "antiferromagnetic", "kind_of_order_is_decided_in_this_method": true, "net_moment_μB_per_formula_unit": 0.0, "site_moments_μB": {"Cm1": [6.76, -6.76], "Cm2": [6.8, -6.8]}, "with_spin_orbit": {"sizes_of_spin_moments_μB": {"Cm": 6.62}}, "without_it_on_the_same_k_points": {"sizes_of_spin_moments_μB": {"Cm": 6.78}}, "list_of_orders": [{"order": "the ground state's order (spins opposed in all of the Cm1–Cm1 pairs at 4.24 Å, half of the Cm1–Cm2 pairs at 4.91 Å and half at 5.04 Å)", "energy_meV_per_magnetic_atom": -0.8}, {"order": "parallel spins", "energy_meV_per_magnetic_atom": 0}, {"order": "spins opposed in none of the Cm1–Cm1 pairs at 4.24 Å, half of the Cm1–Cm2 pairs at 4.91 Å and none at 5.04 Å", "energy_meV_per_magnetic_atom": 1.0}]}, "structure": {"cell": {"a": 7.605, "b": 4.245, "c": 7.787, "beta": 118.64}, "sites": [["Cm", "1a", 0, 0, 0], ["Cm", "1b", 0.338, 0.5, 0.6687], ["Br", "1a", 0.0417, 0, 0.6302], ["Br", "1a", 0.3875, 0, 0.4218], ["Br", "1a", 0.5721, 0, 0.9566], ["Br", "1b", 0.9665, 0.5, 0.2539], ["Cl", "1b", 0.2579, 0.5, 0.0193], ["Cl", "1b", 0.7582, 0.5, 0.7466]], "relaxed_in": "r²SCAN+rVV10", "starting_structure": "a guess, made by putting other elements into another crystal's structure, with its cell estimated from like compounds, by learned potentials and a fit to DFT's volumes"}, "ground_state": {"method": "r²SCAN+rVV10", "program": "dft", "energy_above_hull_meV_per_atom": 10}, "notes_on_the_results": {"notes": ["By their coarse meshes of k-points, the list's energies can be several meV off.", "Spins are opposed in all of the Cm1–Cm1 pairs at 4.24 Å and in all of the Cm2–Cm2 pairs at 4.24 Å. The spins form alternating (012) layers, 2.7 Å apart.", "This is the lowest state found from ten collinear starts. The list's distances and energies, per Cm, are from rougher runs with fewer k-points, on the structure relaxed from parallel spins. With the full k-points, and relaxed only where that promised a gain, this state lies 0.8 meV per Cm below parallel spins. Relaxing this order promised next to no gain, so its structure is the one to which the parallel start relaxed. The list leaves out further states, from +1.0 up."]}}